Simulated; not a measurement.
{"title": "Ordered monolayers of R–Si(OH)₃ (R = dodecyl) on hydroxylated monoclinic HfO₂(-111), with 2.3 terminal OH and 2.3 bridging OH per nm²", "method": "Plane-wave PAW DFT in VASP 6.6.1, at 0 K with no vibrations. rev-vdW-DF2 relaxed the structures, and r²SCAN+rVV10, optB88-vdW and BEEF-vdW are single points on those. The three vdW-DFs use VASP's recommended PAW datasets at 500 eV, and r²SCAN+rVV10 harder ones at 600 eV. The single points have real-space projectors, a dipole correction and on a metal a finer mesh of k-points than the relaxations. Smearing is Gaussian, of 0.15 eV on a metal and otherwise 0.03, and energies are extrapolated to none. At each density, rigid molecules with extended chains were packed from random starts, the learned potential PET-MAD-S with D3 relaxed and varied the best of those, and DFT relaxed the lowest few. The free molecule is the lowest of up to four conformers, with its chain extended.", "known_errors": "This kind of calculation missed our marks against measured monolayers, each of which was compared at its measured density, or else at the one with the lowest energy per molecule. For 33 layers the change of work function was off by 0.5 to 0.6 eV (69 to 87%, by the functional), mostly too negative, which is about as poor as guessing one value. Only 8 of those were measured from a clean face, and there rev-vdW-DF2 was off by 0.4 eV (56%). The tilts of 22 were off by 23° (109%), mostly too large. The thicknesses of 13 were off by 18%, and the densities of 18 by 19%, both mostly too small. The energies are unchecked. A second, harder search of 55 random layers found a packing over 0.1 eV lower for 3 of them, by up to 0.3 eV (16%). It moved their changes of work function, which depend strongly on the packing, by about 0.14 eV (12%) on average, and by up to 1.6 eV. Finer k-points moved 16 layers' energies by at most 0.02 eV (0.3% on average). The layer is a perfect crystal with at most three molecules in its cell, on a flat face. So small a cell can space the heads unevenly, which overstates a layer's crowding. A real layer has disordered chains, domains and pinholes, and may rebuild the face, as thiolates do on Cu, Ag and Au by binding adatoms. The search started from the stated form of the head, with acidic protons free to move, so another form may be lower. No barrier to forming the layer, or to its falling apart, was calculated. The energies leave out the entropy that a gas loses on binding, and any solvent, so they don't by themselves say which density forms. Its silanols aren't condensed with each other, as a real silane layer's partly are.", "face": {"name": "hydroxylated monoclinic HfO₂(-111), with 2.3 terminal OH and 2.3 bridging OH per nm²", "made": "The slab was cut from the bulk crystal, with 3 trilayers, of which the lowest is held. Water was split on it, at places that were sought with the learned potential PET-MAD and ranked in r²SCAN+rVV10. Its back has the same ending, which is held too. It keeps the lattice constants of r²SCAN+rVV10, and was relaxed again in each layer's own cell.", "caveat": "A terminal OH can lean over to bridge two Hf at almost no change of energy, so an adsorbate can move it. On the like face of ZrO₂ every OH is bridging."}, "molecule": {"formula": "C₁₂H₂₈O₃Si", "smiles": "O[Si](O)(O)CCCCCCCCCCCC", "R": "dodecyl"}, "equation": "O–H* + R–Si(OH)₃ → O–Si(OH)₂R* + H₂O", "notation": "* marks what is on the face, and a negative energy is downhill from the clean face and the gas. A tilt is from the face's normal, and the thickness runs from the clean face's highest atom to each molecule's highest, both other than H, and is averaged over the cell's molecules. The change of work function is that of the vacuum level over the face, against that under the slab. It leaves out band bending.", "layers": [{"molecules_per_nm²": 4.58, "area_per_molecule_Å²": 21.8, "molecules_in_the_cell": 2, "k_points": "3×3", "energy_of_the_equation_per_molecule_eV": {"rev-vdW-DF2": -1.9, "r²SCAN+rVV10": -2.03, "optB88-vdW": -2.37, "BEEF-vdW": -1.02}, "energy_per_area_in_rev-vdW-DF2_eV_per_nm²": -8.7, "tilt_of_each_tail_degrees": [39, 37], "thickness_Å": 13.5, "gauche_bonds_within_the_cell's_tails": 0, "each_molecule's_bonds_to_the_face_Å": ["Si–O 1.68", "Si–O 1.65, Si–O 1.88, O–Hf 2.12, O–Hf 2.29"], "packings_relaxed_with_the_potential": 80, "DFT's_other_packings_above_it_eV_per_molecule": [0.01, 0.09]}, {"molecules_per_nm²": 2.29, "area_per_molecule_Å²": 43.7, "molecules_in_the_cell": 1, "k_points": "3×3", "energy_of_the_equation_per_molecule_eV": {"rev-vdW-DF2": -2.47, "r²SCAN+rVV10": -2.63, "optB88-vdW": -2.93, "BEEF-vdW": -1.97}, "energy_per_area_in_rev-vdW-DF2_eV_per_nm²": -5.6, "tilt_of_each_tail_degrees": [67], "thickness_Å": 7.4, "gauche_bonds_within_the_cell's_tails": 0, "each_molecule's_bonds_to_the_face_Å": ["Si–O 1.64, O–Hf 2.16"], "packings_relaxed_with_the_potential": 80, "DFT's_other_packings_above_it_eV_per_molecule": [0.09, 0.27], "doubts": ["Some of these results are doubtful; see the notes after them."], "notes_on_the_results": {"doubts": ["Protons moved as it relaxed. In each cell the molecules have given 1 to the face, where by the equation they give none. The values are of the relaxed structure.", "Protons have made water of 1 of the face's own O in each cell, which stays in the layer.", "One of the face's O has moved by 1.3 Å under the layer, and the values include that change of the face."]}}], "between_the_densities": {"molecules_per_nm²_with_the_lowest_energy_per_molecule": {"rev-vdW-DF2": 2.29, "r²SCAN+rVV10": 2.29, "optB88-vdW": 2.29, "BEEF-vdW": 2.29}, "one_density_is_within_0.05_eV_of_the_lowest_in_every_method": true, "energy_of_each_added_molecule_eV": {"from 2.29 to 4.58 per nm²": {"rev-vdW-DF2": -1.3, "r²SCAN+rVV10": -1.4, "optB88-vdW": -1.8, "BEEF-vdW": -0.1}}, "note": "An added molecule's energy is a small difference between two layers, which magnifies their errors several times."}, "structure_of_one_layer": {"molecules_per_nm²": 4.58, "cell_Å": [[6.265, 3.678, 0.0], [-5.605, 3.678, 0.0], [0.0, 0.0, 48.0]], "atoms_Å": ["O 0.93 4.41 1.55 held", "H 0.15 4.44 1.00 held", "O -4.04 3.06 2.19 held", "H 1.71 6.00 1.79 held", "O 4.99 4.11 2.72 held", "O -1.43 4.20 2.89 held", "Hf -2.37 2.31 3.26 held", "O 1.74 1.99 3.31 held", "Hf 3.76 2.56 3.47 held", "Hf 0.65 3.84 3.48 held", "O 2.65 4.37 3.53 held", "Hf 0.51 0.41 3.79 held", "O 0.21 5.79 4.19 held", "O -0.56 2.25 4.38 held", "O -3.37 3.20 4.73 held", "O 3.70 2.77 5.43", "O 1.01 3.83 5.80", "O 0.20 0.30 5.95", "Hf -0.12 5.66 6.30", "Hf -0.27 2.29 6.57", "O -1.39 4.08 6.60", "Hf -3.36 3.49 6.75", "O -2.24 1.67 6.70", "Hf 2.77 3.78 7.00", "O 1.77 1.80 7.34", "O 1.62 5.63 7.52", "O 4.54 2.94 7.86", "O -0.27 2.58 8.63", "O -3.03 3.49 8.92", "O 2.44 3.70 9.11", "Hf 1.46 1.68 9.46", "O 0.03 5.07 9.93", "Hf 1.96 5.64 9.76", "Hf 4.48 3.19 9.87", "O -5.38 3.78 9.89", "Hf -1.27 3.54 10.15", "O -2.20 1.57 10.45", "O -2.36 5.32 10.43", "O 0.58 2.54 11.22", "O 2.00 5.50 11.83", "Si 0.93 2.07 12.79", "O 2.55 1.77 13.06", "O 0.30 0.53 13.04", "C 0.34 3.37 13.99", "C 0.52 3.26 15.51", "C -0.15 4.48 16.18", "C -0.17 4.53 17.71", "C -0.91 5.78 18.21", "C -0.99 5.94 19.73", "C -1.76 7.20 20.15", "C -1.86 7.40 21.66", "C -2.63 8.66 22.06", "C -2.75 8.88 23.57", "C -3.51 10.15 23.93", "C -3.64 10.38 25.44", "H 3.22 2.46 12.73", "H 0.78 -0.25 12.63", "H -0.72 3.56 13.78", "H 0.86 4.29 13.62", "H 1.59 3.21 15.79", "H 0.06 2.33 15.89", "H 0.33 5.40 15.79", "H -1.20 4.53 15.82", "H -0.65 3.62 18.11", "H 0.87 4.53 18.10", "H -0.44 6.68 17.78", "H -1.94 5.77 17.80", "H 0.03 5.97 20.16", "H -1.48 5.05 20.17", "H -1.28 8.09 19.70", "H -2.78 7.16 19.72", "H -0.85 7.44 22.10", "H -2.35 6.51 22.12", "H -2.15 9.54 21.60", "H -3.65 8.62 21.62", "H -3.24 8.01 24.03", "H -1.74 8.92 24.01", "H -4.52 10.11 23.48", "H -3.01 11.02 23.47", "H -4.19 11.31 25.66", "H -2.65 10.46 25.92", "H -4.18 9.55 25.93", "Si 3.58 5.28 12.26", "O 4.24 6.92 12.11", "O 4.23 3.58 12.11", "C 3.66 5.12 14.15", "C 3.01 6.24 14.96", "C 3.12 6.08 16.48", "C 2.43 7.25 17.17", "C 2.45 7.24 18.69", "C 1.71 8.46 19.24", "C 1.66 8.57 20.76", "C 0.91 9.81 21.22", "C 0.83 9.97 22.74", "C 0.06 11.23 23.16", "C -0.04 11.42 24.67", "C -0.79 12.69 25.07", "H 3.84 7.73 12.60", "H 5.10 3.64 12.62", "H 4.71 4.99 14.46", "H 3.17 4.16 14.40", "H 1.94 6.33 14.70", "H 3.45 7.22 14.70", "H 2.66 5.12 16.79", "H 4.18 6.02 16.78", "H 2.89 8.19 16.81", "H 1.38 7.30 16.82", "H 1.98 6.32 19.07", "H 3.49 7.23 19.06", "H 0.68 8.47 18.84", "H 2.19 9.38 18.83", "H 1.19 7.66 21.18", "H 2.69 8.58 21.17", "H -0.11 9.79 20.80", "H 1.39 10.71 20.79", "H 0.34 9.08 23.18", "H 1.85 10.00 23.16", "H 0.55 12.12 22.71", "H -0.95 11.20 22.72", "H 0.98 11.44 25.10", "H -0.53 10.54 25.11", "H -0.86 12.80 26.16", "H -1.82 12.68 24.67", "H -0.30 13.59 24.66"]}, "run_times": ["rev-vdW-DF2 relaxation of a molecule in VASP, with the learned potential PET-MAD-S choosing the steps (44 atoms): 542 s on 32 vCPUs (AMD EPYC).", "single points of a molecule in VASP, in rev-vdW-DF2, optB88-vdW, BEEF-vdW (44 atoms): 470 s on 32 vCPUs (AMD EPYC).", "single points of a molecule in VASP, in r²SCAN+rVV10 (44 atoms): 530 s on 32 vCPUs (AMD EPYC).", "rev-vdW-DF2 relaxation of a molecule in VASP, with the learned potential PET-MAD-S choosing the steps (3 atoms): 206 s on 8 vCPUs (AMD EPYC).", "single points of a molecule in VASP, in rev-vdW-DF2, optB88-vdW, BEEF-vdW (3 atoms): 410 s on 8 vCPUs (AMD EPYC).", "single points of a molecule in VASP, in r²SCAN+rVV10 (3 atoms): 295 s on 8 vCPUs (AMD EPYC).", "search over packings with the learned potential PET-MAD-S and D3 (124 atoms): 1,370 s on 32 vCPUs (Intel Xeon).", "rev-vdW-DF2 relaxation in VASP, with the learned potential PET-MAD-S choosing the steps, 6 runs (83 to 124 atoms): 587 to 937 s each on 32 vCPUs (AMD EPYC, Intel Xeon).", "rev-vdW-DF2 relaxation in VASP, with the learned potential PET-MAD-S choosing the steps, 3 runs (42 atoms): 672 to 1,173 s each on 16 vCPUs (AMD EPYC).", "single points in VASP, in rev-vdW-DF2, optB88-vdW, BEEF-vdW, 2 runs (83 to 124 atoms): 545 to 850 s each on 32 vCPUs (Intel Xeon).", "single points in VASP, in r²SCAN+rVV10, 3 runs (42 to 124 atoms): 700 to 1,267 s each on 32 vCPUs (AMD EPYC, Intel Xeon).", "single points in VASP, in rev-vdW-DF2, with spin, 2 runs (83 to 124 atoms): 498 to 771 s each on 32 vCPUs (Intel Xeon).", "single points in VASP, in rev-vdW-DF2, optB88-vdW, BEEF-vdW (42 atoms): 705 s on 16 vCPUs (AMD EPYC).", "search over packings with the learned potential PET-MAD-S and D3 (83 atoms): 491 s on 16 vCPUs (Intel Xeon)."]}